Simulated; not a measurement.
{"formula": "BaLaAgSi3", "space_group": "Fmmm", "property": "orbital make-up of the electronic states", "method": {"name": "r²SCAN, with Löwdin's projections of the states", "program": "our DFT code", "known_error": "In our tests on 61 crystals, our DFT code and VASP agreed within 0.05 eV on a centre and 1 point on a share nine times in ten, but another choice of orbitals often changes a share by 10 to 60% of itself, and typically moves a centre by 0.1 eV, or by 0.3 for an early metal's d and 0.7 for a metal's p."}, "notes": ["Our DFT code projects the states on free atoms' orbitals, made orthogonal by Löwdin's method, and our own script averages over energy, so counts and shares are approximate.", "A shell's centre is the mean energy of the middle 80% of its filled states, over all its element's atoms, and its marks are the means around their 10% and 90% points. Its count includes its share of the bonds, so a formally empty shell has one too.", "Energies are from the Fermi level, and states are counted down to −12 eV, or −17 for Ba 5p, La 5d and Si 3p. A shell may have gaps between its marks, so its centre is a mean and needn't be a level. Weight in a distant band can pull a mark far out, and the centre too.", "Densities of states are of both spins, and are converged to about 5%, except beside narrow peaks and in dips. Those at the Fermi level are averaged over about 0.1 eV, so beside a steep edge they take in its tail.", "The rest of the states lies in shells that aren't named, such as most elements' outer s, or in no orbital, as between the atoms. Most metals' empty p shells aren't projected on, so their neighbours' counts and shares take in part of that weight.", "The empty d shell of Ba is projected on for the shares, and not for the counts.", "The d shells of Ba and La are wide enough to take in part of the neighbours' states, so their weight in the filled states and at the Fermi level can be too high.", "The f shell of La is empty in the free atom, so its count is mixed in from other states, and its weight in the filled states and at the Fermi level depends much on the projection.", "These states are calculated without spin–orbit coupling, which would split Ba 5p."], "values": {"filled_shells": {"Ba 5p": {"electrons_per_atom": 6.0, "centre_eV": -13.65, "lower_mark_eV": -13.9, "upper_mark_eV": -12.6}, "La 5d": {"electrons_per_atom": 2.2, "centre_eV": -2.27, "lower_mark_eV": -7.8, "upper_mark_eV": -0.2}, "La 4f": {"electrons_per_atom": 0.1, "centre_eV": -1.89, "lower_mark_eV": -5.8, "upper_mark_eV": -0.2}, "Ag 4d": {"electrons_per_atom": 9.8, "centre_eV": -5.67, "lower_mark_eV": -6.3, "upper_mark_eV": -4.8}, "Si 3p": {"electrons_per_atom": 3.2, "centre_eV": -3.12, "lower_mark_eV": -7.3, "upper_mark_eV": -1.1}}, "states_at_the_fermi_level_per_eV_per_atom": 0.56, "mean_states_per_eV_per_atom_in_ranges_from_the_fermi_level": {"−1.5 to 0 eV": 0.38, "−0.3 to 0 eV": 0.43, "0 to 0.3 eV": 0.53, "0 to 1.5 eV": 0.55}, "shares_at_the_fermi_level_percent": {"La 5d": 30, "Ba 5d": 29, "Si 3p": 23, "La 4f": 3, "Ag 4d": 2, "the rest": 13}, "states_at_the_fermi_level_per_eV_per_atom_of_its_element": {"Ba 5d": 0.99, "La 5d": 1.0, "La 4f": 0.11, "Ag 4d": 0.053, "Si 3p": 0.26}}, "structure": {"cell": {"a": 8.46, "b": 9.279, "c": 14.944}, "sites": [["Ba", "8f", 0.25, 0.25, 0.25], ["La", "8h", 0, 0.2395, 0], ["Ag", "8i", 0, 0, 0.3354], ["Si", "8i", 0, 0, 0.1568], ["Si", "16n", 0.2446, 0, 0.0782]], "relaxed_in": "r²SCAN", "starting_structure": "a guess, made by putting other elements into a known structure and scaling its cell"}, "ground_state": {"method": "r²SCAN", "program": "our DFT code", "energy_above_hull_meV_per_atom": 26, "magnetic_order": "none"}, "notes_on_the_results": {"notes": ["Within 1.5 eV of the Fermi level the density of states, per eV and atom and averaged over about 0.1 eV, is highest (0.94) at +1.35 eV. Within 1.5 eV of the Fermi level it is lowest (0.13) at −0.70 eV."]}, "run_times": {"this_property": ["Our DFT code, r²SCAN single point with density of states, 2 runs (12 atoms, 6×6×6 k-mesh, 12×12×12 k-mesh for the density of states): 41 to 46 s each on 16 vCPUs (AMD EPYC).", "Of these, the runs added for the analysis of the shells (methods run: r²SCAN) used 12 vCPU-minutes.", "Of these, the runs added for the analysis of the Fermi level (methods run: r²SCAN) used 11 vCPU-minutes.", "A calculation may also rest on runs that weren't added for it."]}}